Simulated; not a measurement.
{"formula": "LuRhF7", "space_group": "P2_1", "property": "effective masses", "method": {"name": "r²SCAN without spin–orbit coupling or phonons, as the bare bands' conductivity masses, averaged over each edge's carriers at 300 K", "program": "The DFT code and BoltzTraP2 26.3.1"}, "notes": ["A carrier's mass is the harmonic mean over directions.", "The distance to the next band is the least at one k-point, among the states within 0.1 eV of the edge.", "A density-of-states mass is that of one band with both spins which would hold as many carriers.", "Spin–orbit coupling on its heavy atoms can change the masses markedly.", "r²SCAN puts lutetium's filled 4f level too high, so it may form the valence top here or mix into it, where a real crystal's doesn't.", "The moments are held in their order, which a real crystal may have lost at 300 K. Another order, even of nearly the same energy, can halve or double a heavy mass.", "Values are capped at 50 mₑ. A heavier mass is only rough, and the interpolation's noise can make it far too light.", "Coordinates of k are in the reciprocal axes of the conventional cell.", "The remaining notes are on the crystal's structure and ground state.", "r²SCAN can choose the wrong magnetic order, or give one to a crystal that really has none."], "caution": "Some of these results are doubtful; see the notes after them.", "structure": {"cell": {"a": 5.711, "b": 5.474, "c": 7.99, "beta": 101.89}, "sites": [["Lu", "2a", 0.1565, 0, 0.1885], ["Rh", "2a", 0.3125, 0.9929, 0.7244], ["F", "2a", 0.0295, 0.1817, 0.7084], ["F", "2a", 0.0396, 0.2985, 0.0175], ["F", "2a", 0.1261, 0.6909, 0.7115], ["F", "2a", 0.26, 0.9952, 0.4827], ["F", "2a", 0.3768, 0.9956, 0.9667], ["F", "2a", 0.4092, 0.3031, 0.2715], ["F", "2a", 0.4865, 0.7835, 0.2657]], "relaxed_in": "r²SCAN", "starting_structure": "a guess, made by putting other elements into another crystal's structure, and relaxing or resizing it with learned potentials"}, "values": {"electron_mass_mₑ": 21, "electron_masses_by_direction_mₑ": {"along b": 18, "at 20° from a": 20, "at 7° from [101]": 28}, "electron_density_of_states_mass_mₑ": 9.2, "effective_density_of_conduction_states_at_300_K_per_cm3": 7e+20, "conduction_bottom_at": "zone-boundary point k = (0.5, 0, −0.5)", "distance_to_the_next_conduction_band_of_its_spin_eV": 0.0, "distance_to_the_conduction_bottom_of_the_other_spin_eV": 1.96, "hole_mass_mₑ": 23, "hole_masses_by_direction_mₑ": {"at 2° from [101]": 18, "along b": 18, "at 21° from [10−1]": "over 50"}, "hole_density_of_states_mass_mₑ": 9.1, "effective_density_of_valence_states_at_300_K_per_cm3": 6.9e+20, "valence_top_at": "zone-boundary point k = (0, 0, 0.5)", "distance_to_the_next_valence_band_of_its_spin_eV": 0.0, "distance_to_the_valence_top_of_the_other_spin_eV": 0.27}, "ground_state": {"method": "r²SCAN", "program": "dft", "energy_above_hull_meV_per_atom": 0, "magnetic_order": "ferromagnetic", "kind_of_order_is_decided_in_this_method": false}, "notes_on_the_results": {"notes": ["Holes, whose edge lies at the zone-boundary point k = (0, 0, 0.5): 17.5 mₑ at 2° from [101], 17.7 along b and 70 at 21° from [10−1], with a harmonic mean of 23.4. Their density-of-states mass, that of one band with both spins which would hold as many carriers as all their valleys do, is 9.12 mₑ. At the edge's own wavevector, the next band of its spin lies 0.14 eV lower. Among the states within 0.1 eV of the edge, that vertical distance falls to zero. The other spin's edge lies about 0.27 eV lower.", "The gap of these bands, 0.47 eV, is well under HSE06's, 2.27, so their edges may be other states than the real ones, or have other shapes.", "The remaining notes are on the crystal's structure and ground state.", "The magnetic order is undecided, since the lowest states are too close to rank with confidence.", "The gap depends on the order: in r²SCAN and on the same k-points, another state, with opposed spins and no net moment, has a gap that is 0.09 eV wider.", "Without a U, the gap in r²SCAN of a compound with moments on an open d shell can be several times too narrow.", "The ground state leaves out spin–orbit coupling, which is strong on Rh, and can change or remove the moments, and with them the order and any gap."], "on_the_method": {"known_error": "We have no test on magnets or on bands as narrow as its electrons' and holes', whose masses depend strongly on the functional, and whose real carriers often hop as small polarons."}}, "run_times": {"this_property": ["r²SCAN single point with band energies, 4 runs (18 atoms, 200 k-points, spin-polarised): from 64 s (bands at 73 k-points) to 2.1 min (bands at 320 k-points) on 16 vCPUs, summing to 5.6 min.", "BoltzTraP2, band interpolation and Boltzmann transport (18 atoms, 10 bands, 334 irreducible k-points): 5 s on 4 vCPUs (AMD EPYC).", "Together these used 90 vCPU-minutes."]}}